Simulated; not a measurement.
{"series": "Reactions of WH(O)F3 in the gas: exchange at W–F", "what_changes": "the other molecule", "about": "These values are gathered from the members' own records, and the series may have further members that aren't given here. A pair of members is compared in the methods that have both. The methods disagree on it if two put it in opposite orders, each by more than any stated margin, and it's otherwise too close to tell if one is within that margin. Signs are counted likewise. A percentage is null where the mean size is within the margin. Agreement between methods doesn't show that they're right.", "quantities": [{"quantity": "the reaction's enthalpy at 298 K, in kJ/mol", "methods_and_checks": ["Single points in def2-TZVPD in PySCF, on ωB97X-D3(BJ) structures (or in a few cases ωB97X-V's) that the learned potential OrbMol-v2 proposed, with harmonic thermal terms. Each is one reaction of free molecules in the gas, which was listed by rule, and the pair may react faster in another way. Against measurements on small molecules, ωB97M-V missed three of our five marks. Its reaction enthalpies are off by 7 kJ/mol on average (8%) in 27 cases with no transition metal, which passed, and by 20 (24%) in 14 with one, which missed. Its 16 rates of abstraction are off threefold on average, which passed. Its 12 other rates are off twentyfold, and their changes between like cases by 106%, which missed. The worst are its only two of transition metals: Ti(NMe2)4 with NH3 is ten million times too slow, for no known reason, and Fe(CO)4 with H2, which changes spin, 20,000 times too fast. Its 20 activation energies are off by 7 kJ/mol (42%), which missed. In that order CCSD(T), which lacks that Ti case, is off by 6%, 16%, elevenfold, eightfold and 21%. Four more cases have no calculated rate. Nearly all the rates are of silanes and germanes, and none is of Mo, W, Ru, Rh or Ir, nor of an exchange between centres, a silylation, an addition to an oxo or a transfer of O."], "members": [{"member": "WH(O)F3 + AlH3 → WH2(O)F2 + AlH2F", "note": "Its own record has doubts.", "ωB97M-V": -73.6, "PW6B95-D3(BJ)": -71.0, "PBE0-D3(BJ)": -69.2, "r²SCAN-D4": -58.7}, {"member": "WH(O)F3 + BH3 → WH2(O)F2 + BH2F", "note": "Its own record has doubts.", "ωB97M-V": -35.4, "PW6B95-D3(BJ)": -36.4, "PBE0-D3(BJ)": -35.5, "r²SCAN-D4": -19.8}, {"member": "WH(O)F3 + H2 → WH2(O)F2 + HF", "ωB97M-V": 103.1, "PW6B95-D3(BJ)": 107.0, "PBE0-D3(BJ)": 99.8, "r²SCAN-D4": 126.2}, {"member": "WH(O)F3 + SiH4 → WH2(O)F2 + SiH3F", "note": "Its own record has doubts.", "ωB97M-V": -9.7, "PW6B95-D3(BJ)": -6.0, "PBE0-D3(BJ)": -3.9, "r²SCAN-D4": 8.5}], "agreement": {"margin": 4.0, "all methods": {"on_each_member's_sign": {"agree": 3, "disagree": 1}, "on_each_pair's_order": {"agree": 6, "disagree": 0}}, "PW6B95-D3(BJ) against ωB97M-V": {"on_each_member's_sign": {"agree": 4, "disagree": 0}, "on_each_pair's_order": {"agree": 6, "disagree": 0}, "mean_difference": 2.3, "mean_absolute_difference_as_percent_of_the_mean_size": 5.0, "mean_absolute_difference_in_changes_between_members_as_percent_of_their_mean_size": 2.8}, "PBE0-D3(BJ) against ωB97M-V": {"on_each_member's_sign": {"agree": 3, "disagree": 0, "too_close_to_tell": 1}, "on_each_pair's_order": {"agree": 6, "disagree": 0}, "mean_difference": 1.7, "mean_absolute_difference_as_percent_of_the_mean_size": 6.1, "mean_absolute_difference_in_changes_between_members_as_percent_of_their_mean_size": 5.7}, "r²SCAN-D4 against ωB97M-V": {"on_each_member's_sign": {"agree": 3, "disagree": 1}, "on_each_pair's_order": {"agree": 6, "disagree": 0}, "mean_difference": 17.9, "mean_absolute_difference_as_percent_of_the_mean_size": 32.4, "mean_absolute_difference_in_changes_between_members_as_percent_of_their_mean_size": 4.9}}}, {"quantity": "the enthalpy of the fastest path's highest saddle over the free reactants at 298 K, in kJ/mol", "methods_and_checks": ["Single points in def2-TZVPD in PySCF, on ωB97X-D3(BJ) structures (or in a few cases ωB97X-V's) that the learned potential OrbMol-v2 proposed, with harmonic thermal terms. Each is one reaction of free molecules in the gas, which was listed by rule, and the pair may react faster in another way. Against measurements on small molecules, ωB97M-V missed three of our five marks. Its reaction enthalpies are off by 7 kJ/mol on average (8%) in 27 cases with no transition metal, which passed, and by 20 (24%) in 14 with one, which missed. Its 16 rates of abstraction are off threefold on average, which passed. Its 12 other rates are off twentyfold, and their changes between like cases by 106%, which missed. The worst are its only two of transition metals: Ti(NMe2)4 with NH3 is ten million times too slow, for no known reason, and Fe(CO)4 with H2, which changes spin, 20,000 times too fast. Its 20 activation energies are off by 7 kJ/mol (42%), which missed. In that order CCSD(T), which lacks that Ti case, is off by 6%, 16%, elevenfold, eightfold and 21%. Four more cases have no calculated rate. Nearly all the rates are of silanes and germanes, and none is of Mo, W, Ru, Rh or Ir, nor of an exchange between centres, a silylation, an addition to an oxo or a transfer of O."], "members": [{"member": "WH(O)F3 + AlH3 → WH2(O)F2 + AlH2F", "note": "Its own record has doubts.", "ωB97M-V": -86.9, "PW6B95-D3(BJ)": -84.9, "PBE0-D3(BJ)": -83.5, "r²SCAN-D4": -84.9}, {"member": "WH(O)F3 + BH3 → WH2(O)F2 + BH2F", "note": "Its own record has doubts.", "ωB97M-V": -50.4, "PW6B95-D3(BJ)": -50.3, "PBE0-D3(BJ)": -46.4, "r²SCAN-D4": -36.4}, {"member": "WH(O)F3 + H2 → WH2(O)F2 + HF", "ωB97M-V": 152.3, "PW6B95-D3(BJ)": 152.1, "PBE0-D3(BJ)": 142.4, "r²SCAN-D4": 147.5}, {"member": "WH(O)F3 + SiH4 → WH2(O)F2 + SiH3F", "note": "Its own record has doubts.", "ωB97M-V": 68.7, "PW6B95-D3(BJ)": 63.4, "PBE0-D3(BJ)": 67.3, "r²SCAN-D4": 70.6}], "agreement": {"margin": 4.0, "all methods": {"on_each_member's_sign": {"agree": 4, "disagree": 0}, "on_each_pair's_order": {"agree": 6, "disagree": 0}}, "PW6B95-D3(BJ) against ωB97M-V": {"on_each_member's_sign": {"agree": 4, "disagree": 0}, "on_each_pair's_order": {"agree": 6, "disagree": 0}, "mean_difference": -0.85, "mean_absolute_difference_as_percent_of_the_mean_size": 2.1, "mean_absolute_difference_in_changes_between_members_as_percent_of_their_mean_size": 2.7}, "PBE0-D3(BJ) against ωB97M-V": {"on_each_member's_sign": {"agree": 4, "disagree": 0}, "on_each_pair's_order": {"agree": 6, "disagree": 0}, "mean_difference": -0.975, "mean_absolute_difference_as_percent_of_the_mean_size": 5.2, "mean_absolute_difference_in_changes_between_members_as_percent_of_their_mean_size": 5.6}, "r²SCAN-D4 against ωB97M-V": {"on_each_member's_sign": {"agree": 4, "disagree": 0}, "on_each_pair's_order": {"agree": 6, "disagree": 0}, "mean_difference": 3.27, "mean_absolute_difference_as_percent_of_the_mean_size": 6.3, "mean_absolute_difference_in_changes_between_members_as_percent_of_their_mean_size": 6.8}}}]}